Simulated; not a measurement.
{"property": "how strain changes a point defect's energies", "host": "zinc-blende GaAs", "formula": "GaAs", "defect": "Zn on a site of Ga", "symbol": "Zn_Ga", "method": "Plane-wave PAW DFT, in a supercell of 256 sites with one k-point away from Γ, Gaussian smearing of 0.01 eV and no symmetry, at 0 K and without vibrations, dispersion or spin–orbit coupling. Each charge starts from its own lowest site, structure and spin, which a search of many sites, rebonded shapes and random moves had found in r²SCAN and HSE06, without strain and with an older build. HSE06 relaxed the atoms to 0.005 eV/Å without strain, and to 0.01 at each strain of the series. DD-r²SCAN and r²SCAN each moved the atoms again, without strain. Each method has its own lattice and elastic constants, and its cutoff's middle is 390 eV in HSE06, 450 eV in DD-r²SCAN and 450 eV in r²SCAN. DD-r²SCAN is a dielectric-dependent global hybrid on r²SCAN, whose 8.6% of exact exchange is the inverse of r²SCAN's optical permittivity. G₀W₀ gives only the slope of the host's gap, on r²SCAN's orbitals and lattice and among 6×6×6 k-points, and warned that its gap or screening isn't converged. Each relaxed cell was searched for lower electronic states. A strained one starts from the unstrained structure and magnetic order, so another form may come lower under strain. Dipoles come from the stress less the perfect supercell's, averaged over the defect's own symmetry. Charged formation energies have Kumagai and Oba's correction, with r²SCAN's static permittivity and its slope in the strain. Their dipoles take the band edge's own slope, in place of the program's estimated offset.", "known_error": "Against measurements, and as a share of their mean size, HSE06 missed the volumes of 12 dopants in Si, Ge, GaAs and diamond by 20% on average, the pressure shifts of 16 levels in Si, Ge, GaAs and InP by 19%, and the traceless dipoles of 6 defects in Si and diamond by 26%, with every clear sign right. Most of those levels' shifts are largely the band's own. No other host was checked, and so no oxide or nitride.", "definitions": "Strain and stress are positive in tension. The conventional cell's a lies along x and its b in the plane of x and y, and tensors are listed as xx, yy, zz, yz, xz and xy. The elastic dipole is minus the formation energy's slope in the strain, with the atoms' chemical potentials fixed. The relaxation volume is that energy's slope in the pressure, where 1 Å³ is 6.24 meV/GPa. It's the crystal's change of volume at a fixed number of sites. An atom's listed neighbours are only its nearest, and may leave out bonds that are over about a tenth longer. A charged defect's values depend on where its electrons go, and have the Fermi level tied to the valence band's top unless they name the conduction band. Where a strain splits either edge, dipoles and slopes take its mean, while the series takes the highest valence state and the lowest conduction one. Under biaxial strain the crystal is a film on the named plane with a free face, and under uniaxial stress a bar along the named direction with free sides, both by linear elasticity.", "notes": [], "host_crystal": {"space_group": "F-43m", "a_b_c_Å": {"HSE06": [5.684, 5.684, 5.684], "DD-r²SCAN": [5.658, 5.658, 5.658], "r²SCAN": [5.668, 5.668, 5.668]}, "volume_per_atom_Å3": {"HSE06": 22.95, "DD-r²SCAN": 22.64, "r²SCAN": 22.76}, "bulk_modulus_GPa": {"HSE06": 72, "DD-r²SCAN": 75, "r²SCAN": 72}, "elastic_constants_in_HSE06_GPa": {"C11": 117, "C12": 50, "C44": 60}, "band_gap_eV": {"HSE06": 1.28, "DD-r²SCAN": 1.4, "r²SCAN": 0.96}, "gap_under_pressure_meV_per_GPa": {"HSE06": 117.0, "DD-r²SCAN": 113.9, "r²SCAN": 110.7, "G₀W₀": 123.9}, "dipole_to_add_per_unit_charge_for_the_conduction_band_in_HSE06_eV": [8.4, 8.4, 8.4, 0.0, 0.0, 0.0]}, "states": [{"charge": -1, "net_spin_μB": 0, "structure_in_HSE06": {"point_group_within_0.04_Å": "-43m", "in_words": "One Zn has 4 As at 2.45 Å, and lies on a site of Ga, which in the perfect crystal has 4 neighbours at a mean 2.46 Å.", "nearest_atoms_Å": ["Zn 0.00 0.00 0.00", "As 1.42 1.42 -1.42", "As -1.42 1.42 1.42", "As 1.42 -1.42 1.42", "As -1.42 -1.42 -1.42"]}, "Bader_charges_and_volumes_in_HSE06": "Zn +0.61 e and 15.6 Å³; the perfect host's As -0.82 e and 29.4 Å³; the perfect host's Ga +0.82 e and 16.5 Å³", "elastic_dipole_eV": {"HSE06": [-0.2, -0.2, -0.2, 0.0, 0.0, 0.0], "DD-r²SCAN": [-0.4, -0.4, -0.4, 0.0, 0.0, 0.0], "r²SCAN": [-0.6, -0.6, -0.6, 0.0, 0.0, 0.0]}, "relaxation_volume_Å3": {"HSE06": -0.5, "DD-r²SCAN": -0.9, "r²SCAN": -1.3}, "relaxation_volume_with_the_Fermi_level_at_the_conduction_band_Å3": {"HSE06": -19.2, "DD-r²SCAN": -19.1, "r²SCAN": -19.1}, "slopes_of_the_formation_energy": {"meV_per_%_of_biaxial_strain": {"(0 0 1)": {"HSE06": 3, "DD-r²SCAN": 5, "r²SCAN": 7}}, "meV_per_%_of_strain_under_uniaxial_stress": {"[1 1 0]": {"HSE06": 1, "DD-r²SCAN": 2, "r²SCAN": 3}}}}], "agreement_of_the_methods": "Each of the defect's volumes and slopes has 3 methods. Of the 2 that aren't close to zero, they agree on every sign, and their range is a median 32% of the largest size.", "series_in_HSE06": {"hydrostatic_pressure": {"volume_change_%": [-1.5, 0.0, 1.5], "pressure_GPa": [1.12, 0.0, -1.04], "band_gap_eV": [1.413, 1.285, 1.158], "charge_-1": {"change_in_formation_energy_meV": [-3, 0, 2], "mean_distance_from_Zn_to_its_4_nearest_As_Å": [2.437, 2.451, 2.463]}}, "biaxial_strain_on_(0 0 1)": {"strain_%": [-2.0, -1.0, 0.0, 1.0, 2.0], "stress_GPa": [-2.67, -1.29, 0.0, 1.2, 2.32], "volume_change_per_unit_strain": 1.15, "band_gap_eV": [1.392, 1.342, 1.285, 1.114, 0.947], "rise_of_the_valence_top_beyond_its_mean_slope_meV": [82, 39, 0, 72, 141], "what_spin–orbit_coupling_would_add_to_that_rise_meV": [1, 1, 0, -29, -48], "charge_-1": {"change_in_formation_energy_meV": [-91, -42, 0, -70, -139], "mean_distance_from_Zn_to_its_4_nearest_As_Å": [2.431, 2.441, 2.451, 2.462, 2.473]}}, "uniaxial_stress_along_[1 1 0]": {"strain_%": [-1.0, 0.0, 1.0], "stress_GPa": [-1.25, 0.0, 1.19], "volume_change_per_unit_strain": 0.56, "band_gap_eV": [1.27, 1.285, 1.2], "rise_of_the_valence_top_beyond_its_mean_slope_meV": [59, 0, 34], "what_spin–orbit_coupling_would_add_to_that_rise_meV": [-24, 0, -7], "charge_-1": {"change_in_formation_energy_meV": [-61, 0, -34], "mean_distance_from_Zn_to_its_4_nearest_As_Å": [2.446, 2.451, 2.456]}}}, "run_times": ["HSE06 relaxation and search for lower states of the perfect supercell, in the DFT code (256 atoms): 90 s on one H200.", "HSE06 relaxation and search for lower states, in the DFT code (256 atoms): 97 s on one H100.", "HSE06 relaxations and searches for lower states under strain of the perfect supercell, in the DFT code, 3 runs (256 atoms): 169 to 311 s each on one H200.", "HSE06 relaxations and searches for lower states under strain, in the DFT code (256 atoms): 701 s on one H100.", "DD-r²SCAN relaxation and search for lower states of the perfect supercell, in the DFT code (256 atoms): 122 s on one H200.", "DD-r²SCAN relaxation and search for lower states, in the DFT code (256 atoms): 127 s on one H100.", "r²SCAN relaxation and search for lower states of the perfect supercell, in the DFT code (256 atoms): 281 s on 32 vCPUs (AMD EPYC).", "r²SCAN relaxation and search for lower states, in the DFT code (256 atoms): 544 s on 32 vCPUs (AMD EPYC 9755)."]}